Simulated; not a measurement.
{"subject": "Diffusion of O along the coincidence interface of Cu(111) with Al-terminated wurtzite AlN(0001)", "series": ["Solutes and the host's own atoms diffusing along the coincidence interface of Cu(111) with Al-terminated wurtzite AlN(0001), in which the moving element changes", "Diffusion of O along interfaces of Cu (fcc), in which the liner or cap changes"], "method": "Plane-wave PAW r²SCAN, at a cutoff of 540 eV, with no spin–orbit coupling, zero-point energy, tunnelling or entropy. The periodic cell has 163 sites and one defect, 9.1 Å from its images. Its size is fixed, as are the atoms at its second interface, 14.5 Å away through the Cu and 10.3 Å on the other side. The perfect crystal's cell has 108 sites, and meshes that are about as dense. A learned potential proposed the defect's forms and the hops between them, some of several atoms at once, from 4.5 Å into the Cu, where heights are negative, to 1.0 Å beyond the interface. The guest wasn't tried on the sites of the AlN or inside that, where it may lie lower. An optimiser of ours then relaxed on r²SCAN's forces the forms that might be lowest, and the forms and saddles of the lowest routes, aiming at 0.03 eV/Å, on 6 k-points and with a Gaussian smearing of 0.25 eV. Those runs had no spin. Hops in which atoms pass from site to site in a ring round the cell were left out. Each relaxed hop was traced from end to end, in steps that move no atom by more than about 1 Å, so a short one may have no points but its ends and its top. No frequencies were calculated. Each energy is a single point on 34 k-points, with a search for lower electronic states, extrapolated from a smearing of 0.15 eV. There the program solves a few k-points and interpolates to the rest, and the search's trials take a coarser mesh. The other methods are such single points on r²SCAN's deciding structures, on 34 k-points, scaled to their own volume of Cu: PBEsol (510 eV, lengths × 0.9964) and RPBE (510 eV, lengths × 1.0269). Lengths, charges and moments are r²SCAN's. A route is a chain of hops that carries O on without end, at least partly along the named direction, and its migration barrier is its highest point over that defect's lowest form. Each activation energy counts from the lowest state in its own cell, so where the interface binds the mover it can have a higher one than the crystal and still carry more. An activation energy adds the cost of forming that defect from the lowest state of O in the same cell, with the host's atoms taken from or given to the perfect crystal. O was made to travel only as an interstitial.", "known_errors": "In random cases without a gap, a second search, twice as hard and on another potential, changed the easiest direction's value by 0.03 eV on average (2% of the mean value), and by over 0.1 eV in 4 of 32, and the other direction's by 0.02 eV on average (1% of the mean value), and by over 0.1 eV in 3 of 32. In tests, mostly of metals' grain boundaries, a new search in a cell of about twice the area changed the easiest direction's value by 0.15 eV on average (8% of the mean value), and by over 0.1 eV in 7 of 12, and the other direction's by 0.13 eV on average (6% of the mean value), and by over 0.1 eV in 3 of 11. One ordered boundary or interface at 0 K isn't a real one, which is more disordered and has many routes.", "lab_check": "This sort missed its lab check, of activation energies along wires' interfaces. Differences between liners or caps were off by 0.39 eV, or 128% of their measured size. Real liners and caps are often amorphous, and ours are crystals.", "clean_interface": {"method": "r²SCAN", "surface_cells_of_wire_and_partner": [13, 9], "angle_between_their_shortest_lattice_vectors_deg": 13.9, "wire_strain_percent": 0, "partner_principal_strains_percent": [-2.2, -2.2], "wire_thickness_A": 14.5, "partner_thickness_A": 10.4, "wire_atoms_in_a_full_layer": 13, "wire_atoms_added_at_the_interface": 0, "wires_outer_layers": [{"atoms": 13, "spacing_from_the_partners_first_layer_A": 2.35}], "pairs_across_the_interface": {"Cu-Al": {"shortest_A": 2.49, "within_3.04_A": {"pairs_per_nm2": 26.4, "mean_A": 2.69}}, "Cu-N": {"shortest_A": 2.97}}, "work_of_separation_J_m2": 3.15, "work_of_parting_one_layer_within_the_wire_J_m2": 2.78, "found_by": "learned potentials' searches over translations and the number of the wire's atoms, with the lowest forms relaxed in r²SCAN. The orientation and termination were chosen, and the interface was kept sharp."}, "doubts": ["Some of these results are doubtful; see the notes after them."], "in_the_perfect_crystal": [{"defect": "O on a site", "searched": {"PET-MAD": {"starts": 5, "forms": 1}, "r²SCAN": {"forms": 1}}, "forms": [{"form": "A", "O": {"neighbours_A": {"Cu": [2.0, 2.0, 2.0, 2.0]}, "next_atom_beyond_those_A": 2.66, "Voronoi_volume_A3": 10.8, "from_the_nearest_Cu_site_A": 0.98, "Bader_charge_e": -1.06}, "over_the_lowest_form_eV": {"r²SCAN": 0.0}}], "lowest_form_over_the_lowest_state_of_O_here_eV": {"r²SCAN": 0.28, "PBEsol": 0.25, "RPBE": 0.21}}, {"defect": "O as an interstitial", "searched": {"PET-MAD": {"starts": 23, "forms": 2, "paths": 8}, "r²SCAN": {"forms": 2, "paths": 1}}, "forms": [{"form": "A", "O": {"neighbours_A": {"Cu": [1.96, 1.96, 1.96, 1.97, 1.97, 1.97]}, "next_atom_beyond_those_A": 3.13, "Voronoi_volume_A3": 7.6, "Bader_charge_e": -1.17}, "over_the_lowest_form_eV": {"r²SCAN": 0.0}}, {"form": "B", "O": {"neighbours_A": {"Cu": [1.85, 1.85, 1.85, 1.85]}, "next_atom_beyond_those_A": 2.99, "Voronoi_volume_A3": 9.1, "Bader_charge_e": -1.09}, "over_the_lowest_form_eV": {"r²SCAN": 0.46}}], "lowest_form_over_the_lowest_state_of_O_here_eV": {"r²SCAN": 0.0, "PBEsol": 0.0, "RPBE": 0.0}, "main_hops": [{"hop": 1, "between_forms": ["A", "B"], "atoms_that_move_A": [["O", 1.54]], "O_at_the_top": {"neighbours_A": {"Cu": [1.84, 1.84, 1.85, 2.1]}, "next_atom_beyond_those_A": 2.49, "Voronoi_volume_A3": 8.6, "Bader_charge_e": -1.1}, "top_over_its_two_ends_eV": {"r²SCAN": [0.59, 0.14]}, "top_over_the_lowest_form_eV": {"r²SCAN": 0.59}}], "lowest_route_in_any_direction": {"hops_in_a_repeat": 2, "repeat_A": 2.53, "highest_hop": 1, "migration_barrier_eV": {"r²SCAN": 0.59, "PBEsol": 0.57, "RPBE": 0.47}}}], "at_the_interface": [{"defect": "O on a site", "searched": {"PET-MAD": {"starts": 26, "forms": 10}, "r²SCAN": {"forms": 4}}, "forms": [{"form": "A", "O": {"height_A": -0.55, "neighbours_A": {"Al": [1.75], "Cu": [1.93, 2.0]}, "next_atom_beyond_those_A": 2.62, "Voronoi_volume_A3": 12.5, "from_the_nearest_Cu_site_A": 1.2, "Bader_charge_e": -1.37}, "over_the_lowest_form_eV": {"r²SCAN": 0.0}}, {"form": "B", "O": {"height_A": -0.54, "neighbours_A": {"Al": [1.75], "Cu": [1.94, 1.97]}, "next_atom_beyond_those_A": 2.67, "Voronoi_volume_A3": 12.6, "from_the_nearest_Cu_site_A": 1.18, "Bader_charge_e": -1.37}, "over_the_lowest_form_eV": {"r²SCAN": 0.04}}, {"form": "C", "O": {"height_A": -0.56, "neighbours_A": {"Al": [1.76], "Cu": [1.97, 2.05]}, "next_atom_beyond_those_A": 2.61, "Voronoi_volume_A3": 12.4, "from_the_nearest_Cu_site_A": 0.88, "Bader_charge_e": -1.36}, "over_the_lowest_form_eV": {"r²SCAN": 0.09}}], "lowest_form_over_the_lowest_state_of_O_here_eV": {"r²SCAN": 0.62, "PBEsol": 0.6, "RPBE": 0.57}}, {"defect": "O as an interstitial", "searched": {"PET-MAD": {"starts": 118, "forms": 35, "paths": 103}, "r²SCAN": {"forms": 10, "paths": 8, "further_tops_looked_at": 8}}, "forms": [{"form": "A", "O": {"height_A": -0.33, "neighbours_A": {"Al": [1.73], "Cu": [1.9, 1.9, 1.91]}, "next_atom_beyond_those_A": 2.83, "Voronoi_volume_A3": 9.8}, "over_the_lowest_form_eV": {"r²SCAN": 0.0}}, {"form": "B", "O": {"height_A": -0.31, "neighbours_A": {"Al": [1.74], "Cu": [1.87, 1.92, 1.95]}, "next_atom_beyond_those_A": 2.7, "Voronoi_volume_A3": 9.8, "Bader_charge_e": -1.37}, "over_the_lowest_form_eV": {"r²SCAN": 0.2}}, {"form": "C", "O": {"height_A": 0.05, "neighbours_A": {"Al": [1.95, 2.01, 2.21], "Cu": [2.01, 2.09, 2.09]}, "next_atom_beyond_those_A": 2.52, "Voronoi_volume_A3": 9.0}, "over_the_lowest_form_eV": {"r²SCAN": 0.25}}, {"form": "D", "O": {"height_A": -0.32, "neighbours_A": {"Al": [1.73], "Cu": [1.91, 1.92, 1.92]}, "next_atom_beyond_those_A": 2.83, "Voronoi_volume_A3": 10.0}, "over_the_lowest_form_eV": {"r²SCAN": 0.38}}, {"form": "E", "O": {"height_A": -0.3, "neighbours_A": {"Al": [1.74], "Cu": [1.88, 1.91, 2.02]}, "next_atom_beyond_those_A": 2.69, "Voronoi_volume_A3": 9.9, "Bader_charge_e": -1.38}, "over_the_lowest_form_eV": {"r²SCAN": 0.46}}, {"form": "F", "O": {"height_A": 0.02, "neighbours_A": {"Al": [1.87, 2.11, 2.32], "Cu": [1.99, 2.01, 2.17]}, "next_atom_beyond_those_A": 2.51, "Voronoi_volume_A3": 9.1, "Bader_charge_e": -1.5}, "over_the_lowest_form_eV": {"r²SCAN": 0.5}}, {"form": "G", "O": {"height_A": -0.28, "neighbours_A": {"Al": [1.75], "Cu": [1.84, 1.96, 1.99]}, "next_atom_beyond_those_A": 2.56, "Voronoi_volume_A3": 9.8}, "over_the_lowest_form_eV": {"r²SCAN": 0.56}}], "lowest_form_over_the_lowest_state_of_O_here_eV": {"r²SCAN": 0.0, "PBEsol": 0.0, "RPBE": 0.0}, "main_hops": [{"hop": 1, "between_forms": ["C", "G"], "atoms_that_move_A": [["O", 1.29]], "O_at_the_top": {"height_A": -0.21, "neighbours_A": {"Al": [1.76], "Cu": [1.85, 1.92]}, "next_atom_beyond_those_A": 2.37, "Voronoi_volume_A3": 9.8}, "top_over_its_two_ends_eV": {"r²SCAN": [0.43, 0.11]}, "top_over_the_lowest_form_eV": {"r²SCAN": 0.67}}, {"hop": 2, "between_forms": ["D", "F"], "atoms_that_move_A": [["O", 2.14]], "O_at_the_top": {"height_A": -0.11, "neighbours_A": {"Al": [1.8], "Cu": [1.94, 2.0, 2.01]}, "next_atom_beyond_those_A": 2.31, "Voronoi_volume_A3": 9.1, "Bader_charge_e": -1.46}, "top_over_its_two_ends_eV": {"r²SCAN": [0.31, 0.19]}, "top_over_the_lowest_form_eV": {"r²SCAN": 0.68}}, {"hop": 3, "between_forms": ["B", "E"], "atoms_that_move_A": [["O", 2.19]], "O_at_the_top": {"height_A": 0.04, "neighbours_A": {"Al": [1.86, 1.96], "Cu": [1.91, 2.03]}, "next_atom_beyond_those_A": 2.43, "Voronoi_volume_A3": 9.1, "Bader_charge_e": -1.53}, "top_over_its_two_ends_eV": {"r²SCAN": [0.52, 0.26]}, "top_over_the_lowest_form_eV": {"r²SCAN": 0.71}}, {"hop": 4, "between_forms": ["G", "C"], "atoms_that_move_A": [["O", 1.56]], "O_at_the_top": {"height_A": -0.28, "neighbours_A": {"Al": [1.75], "Cu": [1.83, 1.94]}, "next_atom_beyond_those_A": 2.39, "Voronoi_volume_A3": 10.0}, "top_over_its_two_ends_eV": {"r²SCAN": [0.17, 0.48]}, "top_over_the_lowest_form_eV": {"r²SCAN": 0.73}}], "lowest_route_along_[-101]": {"hops_in_a_repeat": 12, "repeat_A": {"[-101]": 2.53, "[1-21]": 8.76}, "highest_hop": 4, "migration_barrier_eV": {"r²SCAN": 0.73, "PBEsol": 0.69, "RPBE": 0.65}}, "lowest_route_along_[1-21]": {"hops_in_a_repeat": 12, "repeat_A": {"[-101]": 2.53, "[1-21]": 8.76}, "highest_hop": 4, "migration_barrier_eV": {"r²SCAN": 0.73, "PBEsol": 0.69, "RPBE": 0.65}}}], "result": {"in the perfect crystal": {"carried_in_r²SCAN_by": "O as an interstitial", "activation_energy_eV": {"r²SCAN": 0.59, "PBEsol": 0.57, "RPBE": 0.47}}, "along [-101]": {"carried_in_r²SCAN_by": "O as an interstitial", "activation_energy_eV": {"r²SCAN": 0.73, "PBEsol": 0.69, "RPBE": 0.65}}, "along [1-21]": {"carried_in_r²SCAN_by": "O as an interstitial", "activation_energy_eV": {"r²SCAN": 0.73, "PBEsol": 0.69, "RPBE": 0.65}}, "segregation_energy_eV_negative_if_bound": {"r²SCAN": -2.73, "PBEsol": -2.5, "RPBE": -2.56}, "easiest_top_over_the_lowest_state_in_the_perfect_crystal_eV": {"r²SCAN": -2.0, "PBEsol": -1.82, "RPBE": -1.91}, "easiest_direction_less_the_perfect_crystal_eV": {"r²SCAN": 0.13, "PBEsol": 0.11, "RPBE": 0.19}, "agreement": "The methods agree on the sign. In r²SCAN, PBEsol and RPBE the activation energy is higher along the interface. They span 0.08 eV, or 42% of the largest.", "with_the_segregation_energy_counted": {"about": "That difference plus the segregation energy is the change in the activation energy of the flux of O, while it's dilute and in equilibrium with the perfect crystal. A strongly bound one soon fills its sites, and then gains less.", "easiest_direction_less_the_perfect_crystal_eV": {"r²SCAN": -2.6, "PBEsol": -2.39, "RPBE": -2.38}, "agreement": "The methods agree on the sign. In r²SCAN, PBEsol and RPBE that flux has a lower activation energy along the interface. They span 0.22 eV, or 8% of the largest."}, "log10_rates": {"about": "The common logarithm of (kT/h) exp(−E/kT), per second, with that activation energy as E. The prefactor is assumed, and entropies and correlation are left out, so it may be off by a few powers of ten.", "at_100_C": {"easiest direction": {"r²SCAN": 3.0, "PBEsol": 3.6, "RPBE": 4.1, "spread": 1.1}, "perfect crystal": {"r²SCAN": 4.9, "PBEsol": 5.2, "RPBE": 6.5, "spread": 1.6}}, "at_400_C": {"easiest direction": {"r²SCAN": 7.7, "PBEsol": 8.0, "RPBE": 8.3, "spread": 0.6}, "perfect crystal": {"r²SCAN": 8.7, "PBEsol": 8.9, "RPBE": 9.6, "spread": 0.9}}}}, "structures": {"of": "O as an interstitial, at the interface, relaxed in r²SCAN", "cell_A": [[8.849, 2.1896, 0.0], [-6.3207, 6.5687, 0.0], [0.0, 0.0, 24.834]], "interface_at_z_A": 12.42, "symbols": "Cu Cu Cu Cu Cu Cu Cu Cu Cu Cu Cu Cu Cu Al Al Al Al Al Al Al Al Al N N N N N N N N N Cu Cu Cu Cu Cu Cu Cu Cu Cu Cu Cu Cu Cu Cu Cu Cu Cu Cu Cu Cu Cu Cu Cu Cu Cu Cu Cu Cu Cu Cu Cu Cu Cu Cu Cu Cu Cu Cu Cu Cu Cu Cu Cu Cu Cu Cu Cu Cu Cu Cu Cu Cu Cu Cu Cu Cu Cu Cu Cu Cu Cu Cu Cu Cu Cu Cu Cu Cu Cu Cu Cu Cu Cu Cu Cu Cu Cu Cu Al Al Al Al Al Al Al Al Al N N N N N N N N N Al Al Al Al Al Al Al Al Al N N N N N N N N N Al Al Al Al Al Al Al Al Al N N N N N N N N N O", "lowest_form_A": [[5.02, 4.36, 23.67], [3.93, 6.62, 23.66], [2.53, 8.75, 23.65], [-1.42, 2.16, 23.68], [-2.51, 4.45, 23.75], [-3.72, 6.71, 23.68], [1.15, 2.27, 23.66], [-0.07, 4.35, 23.75], [-1.2, 6.51, 23.75], [3.81, 2.22, 23.67], [2.56, 4.34, 23.67], [1.36, 6.43, 23.68], [6.31, 2.04, 23.66], [5.48, 3.16, 21.19], [3.37, 5.35, 21.19], [2.53, 2.42, 21.19], [1.27, 7.54, 21.16], [0.42, 4.62, 21.19], [-0.42, 1.7, 21.16], [-1.68, 6.8, 21.19], [-2.52, 3.89, 21.19], [-4.64, 6.07, 21.16], [-0.42, 8.02, 21.77], [3.8, 3.64, 21.85], [-3.37, 7.29, 21.77], [1.68, 5.84, 21.77], [0.85, 2.91, 21.77], [2.53, 8.75, 21.7], [-1.26, 5.1, 21.88], [-2.1, 2.18, 21.77], [4.64, 6.56, 21.77], [6.31, 3.6, 0.88], [5.08, 5.82, 0.89], [-5.04, 5.85, 0.85], [-0.02, 1.45, 0.85], [-1.27, 3.62, 0.93], [-2.54, 5.85, 0.93], [2.5, 1.49, 0.88], [1.27, 3.66, 0.89], [0.03, 5.84, 0.93], [5.04, 1.45, 0.89], [3.8, 3.64, 0.9], [2.58, 5.84, 0.88], [1.28, 8.0, 0.85], [7.59, 2.9, 2.94], [-2.53, 2.9, 2.96], [-3.79, 5.1, 2.96], [1.26, 0.72, 2.94], [0.01, 2.91, 2.96], [-1.26, 5.1, 2.97], [-2.53, 7.3, 2.96], [2.53, 2.91, 2.95], [1.28, 5.1, 2.96], [0.0, 7.29, 2.96], [5.06, 2.91, 2.95], [3.8, 5.1, 2.95], [2.53, 7.29, 2.94], [-2.53, 4.37, 5.02], [-3.79, 6.56, 5.0], [1.27, 2.18, 5.0], [0.0, 4.37, 5.02], [-1.26, 6.55, 5.02], [3.79, 2.18, 5.01], [2.53, 4.37, 5.01], [1.26, 6.56, 5.01], [6.32, 2.18, 5.01], [5.06, 4.37, 5.01], [3.79, 6.56, 5.0], [2.53, 8.75, 5.0], [-1.26, 2.18, 5.0], [-1.26, 3.64, 7.08], [-2.53, 5.82, 7.08], [2.53, 1.44, 7.06], [1.26, 3.64, 7.06], [-0.01, 5.83, 7.08], [5.05, 1.44, 7.06], [3.79, 3.64, 7.06], [2.52, 5.82, 7.06], [1.25, 8.01, 7.06], [6.32, 3.64, 7.06], [5.06, 5.82, 7.06], [-5.06, 5.82, 7.06], [0.0, 1.45, 7.06], [0.02, 2.91, 9.13], [-1.27, 5.09, 9.16], [-2.54, 7.25, 9.12], [2.53, 2.9, 9.1], [1.24, 5.11, 9.12], [-0.03, 7.3, 9.13], [5.05, 2.91, 9.1], [3.78, 5.09, 9.1], [2.51, 7.28, 9.1], [7.59, 2.92, 9.1], [-2.5, 2.91, 9.12], [-3.8, 5.06, 9.13], [1.27, 0.7, 9.1], [1.25, 2.12, 11.18], [-0.04, 4.35, 11.29], [-1.24, 6.52, 11.29], [3.8, 1.97, 11.15], [2.35, 4.45, 11.15], [1.23, 6.6, 11.22], [6.36, 2.18, 11.18], [5.22, 4.47, 11.15], [3.75, 6.58, 11.18], [2.52, 8.74, 11.13], [-1.2, 2.17, 11.22], [-2.52, 4.39, 11.3], [-3.83, 6.49, 11.22], [-0.4, 8.0, 13.6], [3.79, 3.64, 13.82], [2.95, 0.74, 13.6], [1.7, 5.83, 13.6], [0.82, 2.9, 13.6], [2.53, 8.75, 13.62], [-1.26, 5.1, 13.58], [6.73, 4.36, 13.6], [-4.21, 4.4, 13.6], [5.51, 3.13, 14.28], [3.38, 5.38, 14.28], [2.5, 2.42, 14.28], [1.28, 7.52, 14.26], [0.43, 4.61, 14.24], [-0.43, 1.69, 14.26], [-1.68, 6.81, 14.24], [-2.53, 3.88, 14.24], [-4.63, 6.09, 14.26], [5.5, 3.15, 16.18], [3.37, 5.37, 16.18], [2.51, 2.42, 16.18], [1.27, 7.53, 16.16], [0.42, 4.61, 16.15], [-0.42, 1.7, 16.16], [-1.68, 6.81, 16.15], [-2.53, 3.89, 16.15], [-4.63, 6.08, 16.16], [-0.42, 8.01, 16.78], [3.8, 3.64, 16.75], [-3.36, 7.29, 16.78], [1.68, 5.83, 16.78], [0.84, 2.92, 16.78], [2.53, 8.75, 16.77], [-1.26, 5.1, 16.76], [6.74, 4.38, 16.78], [4.64, 6.57, 16.78], [-0.42, 8.02, 18.68], [3.8, 3.64, 18.66], [-3.36, 7.29, 18.68], [1.68, 5.83, 18.68], [0.84, 2.92, 18.68], [2.53, 8.75, 18.67], [-1.26, 5.1, 18.66], [6.74, 4.38, 18.68], [4.64, 6.56, 18.68], [5.47, 3.16, 19.28], [3.37, 5.34, 19.28], [2.54, 2.43, 19.28], [1.26, 7.53, 19.26], [0.42, 4.62, 19.29], [-0.42, 1.7, 19.26], [-1.68, 6.8, 19.29], [-2.52, 3.89, 19.29], [-4.63, 6.08, 19.26], [3.79, 3.63, 12.09]], "top_of_the_easiest_route_A": [[5.02, 4.36, 23.67], [3.93, 6.62, 23.66], [2.53, 8.75, 23.65], [-1.42, 2.16, 23.68], [-2.51, 4.45, 23.75], [-3.72, 6.71, 23.68], [1.15, 2.27, 23.66], [-0.07, 4.35, 23.75], [-1.2, 6.51, 23.75], [3.81, 2.22, 23.67], [2.56, 4.34, 23.67], [1.36, 6.43, 23.68], [6.31, 2.04, 23.66], [5.48, 3.16, 21.19], [3.37, 5.35, 21.19], [2.53, 2.42, 21.19], [1.27, 7.54, 21.16], [0.42, 4.62, 21.19], [-0.42, 1.7, 21.16], [-1.68, 6.8, 21.19], [-2.52, 3.89, 21.19], [-4.64, 6.07, 21.16], [-0.42, 8.02, 21.77], [3.8, 3.64, 21.85], [-3.37, 7.29, 21.77], [1.68, 5.84, 21.77], [0.85, 2.91, 21.77], [2.53, 8.75, 21.7], [-1.26, 5.1, 21.88], [-2.1, 2.18, 21.77], [4.64, 6.56, 21.77], [6.32, 3.54, 0.87], [5.09, 5.77, 0.89], [-5.03, 5.8, 0.85], [-0.01, 1.4, 0.85], [-1.26, 3.56, 0.93], [-2.53, 5.8, 0.93], [2.51, 1.43, 0.88], [1.28, 3.61, 0.89], [0.04, 5.78, 0.93], [5.05, 1.39, 0.9], [3.8, 3.59, 0.9], [2.59, 5.78, 0.87], [1.29, 7.94, 0.85], [7.6, 2.8, 2.93], [-2.51, 2.79, 2.96], [-3.77, 4.99, 2.95], [1.28, 0.6, 2.93], [0.02, 2.79, 2.95], [-1.24, 4.99, 2.98], [-2.51, 7.19, 2.96], [2.55, 2.8, 2.94], [1.29, 4.99, 2.95], [0.02, 7.19, 2.96], [5.07, 2.8, 2.96], [3.82, 4.99, 2.94], [2.55, 7.18, 2.93], [-2.5, 4.21, 5.03], [-3.76, 6.39, 5.0], [1.3, 2.01, 4.99], [0.03, 4.2, 5.02], [-1.24, 6.39, 5.03], [3.82, 2.02, 5.0], [2.56, 4.19, 4.99], [1.28, 6.39, 4.99], [6.34, 2.03, 5.0], [5.08, 4.22, 5.02], [3.82, 6.39, 4.99], [2.55, 8.59, 4.98], [-1.24, 2.02, 5.01], [-1.24, 3.43, 7.1], [-2.5, 5.61, 7.11], [2.58, 1.23, 7.05], [1.3, 3.4, 7.06], [0.03, 5.6, 7.08], [5.1, 1.24, 7.07], [3.83, 3.41, 7.07], [2.56, 5.57, 7.0], [1.29, 7.8, 7.02], [6.34, 3.44, 7.07], [5.08, 5.62, 7.1], [-5.02, 5.61, 7.02], [0.03, 1.24, 7.04], [0.04, 2.65, 9.13], [-1.24, 4.85, 9.2], [-2.48, 7.04, 9.14], [2.57, 2.63, 9.14], [1.28, 4.79, 9.1], [0.05, 7.02, 9.1], [5.11, 2.64, 9.14], [3.81, 4.78, 9.12], [2.56, 6.92, 8.96], [7.63, 2.66, 9.06], [-2.52, 2.67, 9.16], [-3.79, 4.84, 9.17], [1.34, 0.48, 9.04], [1.32, 1.86, 11.22], [0.04, 4.08, 11.3], [-1.17, 6.3, 11.27], [3.86, 1.88, 11.29], [2.54, 4.03, 11.26], [1.32, 6.2, 11.12], [6.4, 1.86, 11.14], [5.09, 4.04, 11.26], [3.87, 6.13, 11.21], [2.74, 8.17, 10.86], [-1.31, 2.0, 11.17], [-2.49, 4.1, 11.35], [-3.67, 6.25, 11.22], [-0.45, 8.07, 13.61], [3.8, 3.72, 13.57], [2.94, 0.81, 13.58], [1.69, 5.9, 13.6], [0.84, 3.01, 13.64], [2.46, 8.9, 13.79], [-1.26, 5.17, 13.6], [6.74, 4.48, 13.64], [-4.22, 4.47, 13.59], [5.49, 3.23, 14.23], [3.38, 5.42, 14.24], [2.53, 2.51, 14.26], [1.24, 7.59, 14.27], [0.42, 4.71, 14.27], [-0.44, 1.86, 14.36], [-1.71, 6.87, 14.26], [-2.55, 3.98, 14.27], [-4.66, 6.17, 14.24], [5.48, 3.21, 16.15], [3.37, 5.4, 16.15], [2.53, 2.48, 16.16], [1.25, 7.58, 16.17], [0.42, 4.67, 16.17], [-0.43, 1.79, 16.23], [-1.69, 6.86, 16.16], [-2.54, 3.95, 16.17], [-4.64, 6.14, 16.16], [-0.44, 8.08, 16.77], [3.79, 3.7, 16.76], [-3.38, 7.35, 16.77], [1.69, 5.88, 16.78], [0.86, 2.98, 16.8], [2.52, 8.81, 16.76], [-1.27, 5.16, 16.78], [6.72, 4.44, 16.79], [4.63, 6.62, 16.77], [-0.43, 8.05, 18.67], [3.79, 3.67, 18.66], [-3.37, 7.32, 18.67], [1.68, 5.86, 18.68], [0.85, 2.95, 18.69], [2.53, 8.78, 18.67], [-1.26, 5.13, 18.67], [6.73, 4.41, 18.68], [4.63, 6.59, 18.67], [5.47, 3.19, 19.29], [3.37, 5.37, 19.29], [2.54, 2.46, 19.29], [1.26, 7.56, 19.26], [0.42, 4.65, 19.3], [-0.42, 1.73, 19.26], [-1.68, 6.83, 19.29], [-2.53, 3.92, 19.29], [-4.63, 6.1, 19.26], [-0.46, 0.55, 12.14]]}, "notes_on_the_results": {"doubts": ["For O as an interstitial, at the interface: at its highest point in either direction the two sides have sheared by 0.4 Å, which one defect couldn't do to a wide interface, so that barrier may depend on the cell's width."]}, "run_times": ["search for forms and paths on the learned potential PET-MAD, 18 runs (108 to 164 atoms): 2 to 282 s each on 8 vCPUs (AMD EPYC, Intel Xeon).", "search for forms and paths on the learned potential PET-MAD (164 atoms): 2,604 s on 16 vCPUs (Intel Xeon).", "force constants on the learned potential PET-MAD, from which DFT's optimiser starts, 10 runs (163 to 164 atoms): 46 to 205 s each on 8 vCPUs (AMD EPYC, Intel Xeon).", "r²SCAN relaxations of forms, paths and saddles in the DFT code, 15 runs (163 to 164 atoms): 10 to 113 s each on one H100.", "r²SCAN single point, with a search for lower electronic states, in the DFT code, 19 runs (108 to 164 atoms): 37 to 61 s each on one H100.", "PBEsol stresses of the perfect crystal, for its lattice, in the DFT code (1 atoms): 4 s on 16 vCPUs (AMD EPYC).", "PBEsol single point, with a search for lower electronic states, in the DFT code, 9 runs (108 to 164 atoms): 23 to 39 s each on one H100.", "RPBE stresses of the perfect crystal, for its lattice, in the DFT code (1 atoms): 5 s on 16 vCPUs (AMD EPYC).", "RPBE single point, with a search for lower electronic states, in the DFT code, 9 runs (108 to 164 atoms): 26 to 40 s each on one H100.", "r²SCAN relaxations of forms, paths and saddles in the DFT code, 4 runs (108 to 109 atoms): 211 to 590 s each on 8 vCPUs (AMD EPYC, Intel Xeon).", "r²SCAN single point, with a search for lower electronic states, in the DFT code (108 atoms): 441 s on 16 vCPUs (AMD EPYC).", "PBEsol single point, with a search for lower electronic states, in the DFT code (108 atoms): 281 s on 16 vCPUs (AMD EPYC).", "RPBE single point, with a search for lower electronic states, in the DFT code (108 atoms): 298 s on 16 vCPUs (AMD EPYC)."]}